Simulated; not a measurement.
{"formula": "Rb2MgFeH6", "space_group": "P-3m1", "property": "effective masses", "method": {"name": "r²SCAN without spin–orbit coupling or phonons, as the bare bands' conductivity masses, averaged over each edge's carriers at 300 K", "program": "The DFT code and BoltzTraP2 26.3.1"}, "notes": ["A carrier's mass is the harmonic mean over directions.", "The distance to the next band is the least at one k-point, among the states within 0.1 eV of the edge.", "Spin–orbit coupling splits a degenerate valence top, and can make the holes' density-of-states mass lighter.", "Values are capped at 50 mₑ. A heavier mass is only rough, and the interpolation's noise can make it far too light.", "The remaining notes are on the crystal's structure and ground state.", "The gap in r²SCAN is typically 20 to 30% too narrow, by our tests."], "caution": "Some of these results are doubtful; see the notes after them.", "structure": {"cell": {"a": 6.008, "c": 4.766}, "sites": [["Rb", "2d", "1/3", "2/3", 0.2848], ["Mg", "1a", 0, 0, 0], ["Fe", "1b", 0, 0, 0.5], ["H", "6i", 0.1296, 0.8704, 0.694]], "relaxed_in": "r²SCAN", "starting_structure": "a guess, made by putting other elements into another crystal's structure, and relaxing or resizing it with learned potentials"}, "values": {"electron_mass_mₑ": 1.6, "electron_masses_by_direction_mₑ": {"in the ab plane": 2.1, "along c": 1.1}, "electron_density_of_states_mass_mₑ": 3.8, "effective_density_of_conduction_states_at_300_K_per_cm3": 1.9e+20, "conduction_bottom_at": "L", "distance_to_the_next_conduction_band_eV": 0.06, "hole_mass_mₑ": 31, "hole_masses_by_direction_mₑ": {"in the ab plane": 22, "along c": "over 50"}, "hole_density_of_states_mass_mₑ": 34, "effective_density_of_valence_states_at_300_K_per_cm3": 5.1e+21, "valence_top_at": "Γ", "distance_to_the_next_valence_band_eV": 0.0}, "ground_state": {"method": "r²SCAN", "program": "dft", "energy_above_hull_meV_per_atom": 0, "magnetic_order": "none"}, "notes_on_the_results": {"notes": ["Holes, whose edge lies at Γ: 22.1 mₑ in the ab plane and 140 along c, with a harmonic mean of 30.7. Their density-of-states mass, with all bands and valleys, is 34.4 mₑ. Two bands meet at the edge, to within 5 meV.", "HSE06 puts the conduction bottom at Γ, so the electrons' masses may differ from these.", "The gap of these bands, 1.98 eV, is well under HSE06's with spin–orbit coupling, 3.67, but HSE06 can overstate the gaps of such compounds, so either may be the nearer."], "on_the_method": {"known_error": "We have no test on bands as narrow as its holes', whose masses depend strongly on the functional, and whose real carriers often hop as small polarons."}}, "run_times": {"this_property": ["r²SCAN single point with band energies, 2 runs (10 atoms, 80 k-points): 5 s (bands at 96 k-points) and 6 s (bands at 53 k-points) on 4 vCPUs (Intel Xeon).", "r²SCAN single point with band energies, 3 runs (10 atoms, 80 k-points): from 4 s to 14 s (both of those: bands at 320 k-points) on 16 vCPUs, summing to 25 s.", "BoltzTraP2, band interpolation and Boltzmann transport (10 atoms, 5 bands, 357 irreducible k-points): 6 s on 4 vCPUs (AMD EPYC).", "Together these used 7.8 vCPU-minutes."]}}